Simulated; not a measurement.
{"formula": "Rh4SiP", "space_group": "R-3m", "property": "Bader charges", "method": {"name": "r²SCAN, with Bader's analysis of the density", "program": "our DFT code", "known_error": "In our tests on over 100 crystals, our DFT code's and VASP's mean charges of an element differed by 0.01 e in the median, and by about 0.3 e at most, in perchlorates, where our DFT code's match a calculation with all the electrons."}, "notes": ["Sites are numbered by element in the order of the structure's list, and are given only where an element's atoms differ by 0.05 e or more.", "A Bader charge is not an oxidation state: in a salt it's usually smaller, and in an alloy it also counts how the atoms share the space.", "Our own script averages the atoms' charges, and gives any maximum of the density on a bond between two like atoms of a non-metal or metalloid to those atoms.", "Electrons between the atoms, as in an electride, count as an atom's unless the density has a maximum there."], "structure": {"cell": {"a": 3.924, "c": 19.105}, "sites": [["Rh", "6c", 0, 0, 0.127], ["Rh", "6c", 0, 0, 0.3771], ["Si", "3a", 0, 0, 0], ["P", "3b", 0, 0, 0.5]], "relaxed_in": "r²SCAN", "starting_structure": "a guess, made by putting other elements into another crystal's structure, and relaxing or resizing it with learned potentials"}, "values": {"mean_charges_e": {"Rh": -0.31, "Si": 1.15, "P": 0.09}, "charges_of_unlike_sites_e": {"Rh1": -0.16, "Rh2": -0.45}, "mean_basin_volumes_Å3": {"Rh": 16.1, "Si": 9.0, "P": 11.5}}, "ground_state": {"method": "r²SCAN", "program": "our DFT code", "energy_above_hull_meV_per_atom": 0, "magnetic_order": "none"}, "run_times": {"this_property": ["Our DFT code, r²SCAN single point with Bader charges (6 atoms, 1,323 k-points): 23 s on 4 vCPUs (AMD EPYC)."]}}